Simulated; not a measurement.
{"formula": "CaLaSn", "space_group": "I4/mmm", "property": "phonon-limited electrical resistivity", "method": {"name": "An attempt at harmonic phonons and their coupling to the electrons by linear response in r²SCAN, without spin–orbit coupling, and then at the Boltzmann equation, whose result our own script scales to the converged plasma energy", "program": "dft"}, "notes": ["The DFT code relaxed the crystal again in r²SCAN, where its volume is the same. Linear response gave its harmonic phonons and their coupling to the electrons, on a mesh that stands for a supercell 13 Å wide. The electrons' smearing of 0.4 eV, with which the phonons were calculated, can hide a weak charge-density wave. For the sums over the Fermi surface, the phonons and their coupling were interpolated onto a much denser mesh."], "caution": "Some of these results are doubtful; see the notes after them.", "values": {"resistivity_300K_microohm_cm": null}, "structure": {"cell": {"a": 4.79, "c": 17.477}, "sites": [["Ca", "4c", 0, 0.5, 0], ["La", "4e", 0, 0, 0.1743], ["Sn", "4e", 0, 0, 0.3637]], "relaxed_in": "r²SCAN", "starting_structure": "a guess, made by putting other elements into another crystal's structure, and relaxing or resizing it with learned potentials"}, "ground_state": {"method": "r²SCAN", "program": "dft", "energy_above_hull_meV_per_atom": 0, "magnetic_order": "none"}, "notes_on_the_results": {"notes": ["No value is given. It is a semimetal or a poor metal, with a plasma energy of 0.8 eV in r²SCAN, whose few carriers depend too much on the functional and the mesh.", "The run's numbers follow all the same. They may be far off.", "By the Boltzmann equation, phonons give a perfect crystal 157 μΩ cm at 300 K, as the inverse of its mean conductivity. It is 143 in the plane of a and b, and 196 along c.", "Carriers, in r²SCAN: a plasma energy of 0.79 eV, 0.17 states per eV per atom at the Fermi level, and a root mean square speed of 0.22 × 10⁶ m/s. The plasma energy is a root mean square over directions. It is 0.842 in the plane of a and b, and 0.662 along c. The density of states is averaged over much less than 0.1 eV, and a mean over that range differs from it.", "Scattering: λ = 0.07, and λ_tr = 0.09 with each collision counted by how much it turns the current. Half of λ_tr comes from phonons under 11.3 meV. The lifetime, by Drude's formula, is 50.3 fs.", "In μΩ cm, the resistivity is 1207 λ_tr over the square of the plasma energy in eV, times 0.98 for how fully 300 K excites the phonons, and times 0.89 for the rest: the current favours the states that scatter least, and the bands change within kT of the Fermi level. With only the temperature and the phonons' excitation changed, as in Ziman's formula, it rises by 0.345% per K at 300 K, and falls to 32.3 μΩ cm at 77 K, where that formula errs high. Half of the resistivity at 77 K comes from phonons under 11.0 meV.", "The mean free path, weighted by the current, is 9.65 nm. A square wire 8 nm wide along a, the best of three directions at right angles, would have 307 μΩ cm, if its walls scatter every electron diffusely. Wires in other directions may differ: in our two tests on cubic metals, they gave up to 7% more in NiAl, and about twice as much in ReO₃.", "By Drude's formula, the resistivity is scaled from the plasma energy on the Fermi surface's mesh to the converged one. The mean free path isn't scaled, and its change with the mesh isn't given. With an eighth of the points on the mesh for the Fermi surface, the resistivity comes out 2% lower, and changes by up to 3% along single directions, and the wire's differs by 1%. The density of states on the mesh for the Fermi surface is 9% below the converged one, so λ is probably about as much too low. The figure that is given for the states at the Fermi level is the converged one, and not the mesh's. The phonons' own mesh wasn't refined. The phonons were calculated directly at none of the wavevectors that would double the primitive cell, so an instability there could be missed."], "on_the_method": {"known_error": "In our tests it gave 0.35 to 1.6 times the measured resistivities of 37 compounds, and typically 0.85 times. Those runs had passed the checks that this one failed."}}, "run_times": {"this_property": ["r²SCAN single point, 2 runs (6 atoms): 10 s (75 k-points) and 23 s (512 k-points) on 4 vCPUs (Intel Xeon).", "r²SCAN relaxation (6 atoms, 243 k-points, 2 steps): 21 s on 4 vCPUs (Intel Xeon).", "r²SCAN DFPT electron–phonon coupling with its ground state, Boltzmann resistivity and Eliashberg equations (6 atoms, 72 k-points, 9-point q-mesh, 1,944-point fine k- and q-mesh): 18 min on 16 vCPUs (AMD EPYC).", "Together these used 4.8 vCPU-hours."]}}